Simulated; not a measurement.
{"film": "amorphous In–Ga–Zn oxide (In:Ga:Zn = 4:2:3)", "defect": "an oxygen vacancy", "series": "Oxygen vacancies in amorphous In–Ga–Zn oxide (In:Ga:Zn = 4:2:3), from site to site", "method": "Plane-wave PAW DFT in our DFT code, at the one k-point (¼, ¼, ¼) and at the film's own fixed lattice. r²SCAN found the structures, with the middle of a smooth cutoff at 330 eV in the searches and then at 540 eV. HSE06, DD-PBE0 and HISS are single points at those structures, at 510 eV. DD-PBE0 has 1/ε∞ = 0.267 of exact exchange, by the film's calculated ε∞, and HISS is a double range-separated hybrid. An even number of electrons was relaxed without spin, and then tested for a lower magnetic state in r²SCAN, but in the hybrids only at saddles with a narrow gap. \"HSE06, relaxed\" is no single point, but has each structure converged again in HSE06. At each charge DFT relaxed starting structures about the site, and for a full shell that stayed there a learned potential proposed more. The lowest form at the site was taken, which needn't be the lowest in the cell. Where hops were searched, it then settled, step by step, into any lower minimum that it reaches with its electrons kept, either over less than 0.2 eV or, if that minimum is no hop away, by a way no higher than its lowest hop. Values are for the settled form unless they say otherwise. A vacancy lies at that O site of the perfect film which is left over when all O are matched to those by the least movement, so it can move while trapped electrons stay on some of the same metals. An ionised one often settles at another site, and its main level then includes that move. Annealing, which wasn't done, would let an ionised one find lower sites and the glass close up further about it, and so raise its levels. A hop moves an O or H by over 1.5 Å to another site, or changes what an H is bonded to. It keeps any trapped electrons at every minimum and saddle on its way, and in r²SCAN has a barrier back of at least 0.15 eV. Its barrier is r²SCAN's highest saddle over the start, with no zero-point energy or correction for images. Where it has several, those within 0.1 eV of that one were tested too, and some lower ones, as where its prefactor is large. Its rate adds the waiting time over any of them that lengthens the wait by a quarter or more in some method. An untested one may still be the slowest. A rate is along that one way, and counts no time in any minimum but the start. A hop's end may fall further. A single hop may be undone, so these aren't the activation energies of diffusion. Climbing-image nudged elastic bands (NEBs) ran towards the likeliest neighbouring minima. A saddle was sought at each hump, and any that converged was relaxed down both sides, until saddles, or NEBs with no hump, joined the two ends, or a few rounds had run. The lowest hops found are given, with each sort of end in turn. Rates are from harmonic transition-state theory with quantum modes and no thermal expansion, times Skodje and Truhlar's tunnelling factor for a parabolic barrier. A prefactor is one saddle's rate divided by exp(−barrier/kT), so it includes the zero-point energy, which the barrier leaves out. Every method's rate has r²SCAN's prefactor, in which any other mode within 15 cm⁻¹ of zero counts as 15. The modes are the whole cell's, at the lower cutoff. Structures and charges are r²SCAN's. In, Ga and Zn count as bonded to O within 2.65, 2.35 and 2.5 Å, and to H within 2.45, 2.2 and 2.25. A bond to O is broken or made if it passes that by 0.15 Å on both sides. Coordinates are in Å from the O, the vacant site, the H or the middle of two H.", "film's_making": "The film is modelled by 6 cubic, periodic and stoichiometric cells of 168 atoms, with no surface and no hydrogen of their own. A learned potential cooled each from a melt, at 10 K/ps from 1,900 to 700 K, at no pressure. 2 more of this film's cells were dropped for beginning to crystallise. r²SCAN relaxed the cells to zero pressure, though a cube keeps a shear stress of about 1 GPa, and aged them: it put a vacancy (neutral, and +2) or a proton at each O, or a hydride beside each metal atom, relaxed, undid that and relaxed again, and kept any form that was over 0.04 eV lower with no O–O or metal–metal bond. A wider search can still find lower ones. A sputtered or ALD film isn't made so, and its structure may differ.", "known_errors": "At 34 sites r²SCAN's search was repeated with twice the effort and another seed. Of their 50 lowest barriers, 37 stayed within 0.05 eV. The rest moved by a median of 24%, and three several-fold, mostly as the defect began in another form. At the full cutoff and with opposite finite differences, 12 hops' r²SCAN prefactors moved by 0.08 of a decade (root mean square; 20%), but the harmonic approximation itself wasn't tested. Converged again in cells eight times as large, in r²SCAN at the lower cutoff, 61 barriers moved by 0.10 eV (root mean square; 12% of their mean), and most where the defect rearranges the film widely. Nine more had saddles whose filled level lay over r²SCAN's conduction edge or within 0.3 eV of it, and at least four of those ionised. Even with their electrons kept at the defect, the nine fell by 25% on average (17% in HSE06 at those structures), and two by over 75%. At the same structures, 31 r²SCAN barriers differed in VASP by 0.05 eV (root mean square; 6%). Against the RPA at the same structures, 36 barriers of defects with H were on average 12% lower in r²SCAN, and 7 to 8% in HSE06 and DD-PBE0, while HISS's scattered by 12%. For 24 of bare vacancies, the root mean square difference was 5% in HSE06 and DD-PBE0, 10% in r²SCAN and 14% in HISS. ", "lab_check": "We found no measured barrier or rate that is known to be this defect's, so these values are unchecked. Models of films' anneals and transistors' drift that were built on like calculations have missed their tests against measurements.", "cell": {"atoms": "In32 Ga16 Zn24 O96", "side_Å": 12.91, "film's_density_g/cm³": 6.04}, "site": "cell 5, site 96 (In2Ga), an O that was chosen at random, apart from its cell's others", "charges": [{"charge": "+2", "start": {"vacant_O_site_in_the_perfect_film": {"its_metals_(and_how_many_O_each_has)": "Ga at 1.85 Å (4 O), In at 2.09 Å (6 O), In at 2.14 Å (6 O)", "Bader_charge_e": -1.31, "electron's_potential_energy_over_the_mean_at_O_eV": 0.22}}, "search": "12 relaxations at neighbouring places, 25 NEBs and 23 saddles", "hops": [{"hop": "the vacancy moves", "saddles_on_the_way": 1, "film's_change": {"furthest_move": "O by 2.26 Å", "move_over_0.5_Å": "4 O", "bonds_broken": "2 In–O, 1 Ga–O and 3 Zn–O", "bonds_made": "1 In–O and 1 Zn–O"}, "saddle": {"its_unstable_mode_moves_most": "O", "moving_O's_metals": "Ga at 1.79 Å (4 O), In at 2.05 Å (5 O), Zn at 2.26 Å (5 O)", "atoms_within_3.5_Å_of_the_moving_O_xyz": "O 0.00 0.00 0.00; Ga 1.21 0.87 1.00; In -1.63 -1.22 0.25; Zn 1.13 -1.49 -1.28; O -0.84 -1.66 -1.88; O 1.80 0.14 -2.01; O 0.19 1.65 2.37; O -1.58 -0.73 2.37; O 2.78 -0.20 1.05; O 2.03 2.39 0.30; Zn -1.81 1.23 2.31; O 2.11 -2.75 0.01; In -1.84 2.87 -0.66", "imaginary_wavenumber_cm⁻¹": 100}, "end": {"metals_about_the_emptied_site": "In2Ga"}, "end_over_the_start_eV": {"r²SCAN": -0.67, "HSE06": -0.8, "DD-PBE0": -0.82, "HISS": -1.01, "HSE06, relaxed": -0.84}, "barrier_eV": {"r²SCAN": 0.36, "HSE06": 0.26, "DD-PBE0": 0.25, "HISS": 0.17, "HSE06, relaxed": 0.25}, "barrier's_range_across_methods": {"eV": 0.19, "percent_of_their_mean": 74}, "zero-point_change_eV": 0.01, "rates": {"100 °C": {"prefactor_THz": 12.0, "log10_of_the_rate_per_second": {"r²SCAN": 8.3, "HSE06": 9.6, "DD-PBE0": 9.7, "HISS": 10.8, "HSE06, relaxed": 9.7}, "range_in_decades": 2.6}, "250 °C": {"prefactor_THz": 14.0, "log10_of_the_rate_per_second": {"r²SCAN": 9.7, "HSE06": 10.7, "DD-PBE0": 10.7, "HISS": 11.6, "HSE06, relaxed": 10.7}, "range_in_decades": 1.8}, "400 °C": {"prefactor_THz": 15.0, "log10_of_the_rate_per_second": {"r²SCAN": 10.5, "HSE06": 11.2, "DD-PBE0": 11.3, "HISS": 11.9, "HSE06, relaxed": 11.3}, "range_in_decades": 1.4}}}, {"hop": "the vacancy moves", "saddles_on_the_way": 1, "film's_change": {"furthest_move": "O by 2.12 Å", "move_over_0.5_Å": "2 O and 2 Ga", "bonds_broken": "3 Ga–O", "bonds_made": "2 In–O and 2 Ga–O"}, "saddle": {"its_unstable_mode_moves_most": "O", "moving_O's_metals": "Ga at 1.87 Å (4 O), Zn at 1.99 Å (4 O), In at 2.25 Å (6 O)", "atoms_within_3.5_Å_of_the_moving_O_xyz": "O 0.00 0.00 0.00; Ga 1.59 -0.84 -0.52; Zn -1.48 -0.51 1.22; In -1.19 1.14 -1.53; Ga 1.00 1.90 1.02; O 2.41 0.84 -0.35; O 0.43 2.55 -0.64; O -2.61 0.64 -0.01; O 1.25 -2.56 -0.02; O -1.00 -2.45 1.55; In -0.87 -3.00 -0.54; O -0.36 2.30 2.22; O 0.40 1.39 -3.02; Ga 1.88 2.02 -1.90; O 2.20 -1.33 -2.27", "imaginary_wavenumber_cm⁻¹": 137}, "end": {"metals_about_the_emptied_site": "Ga2Zn"}, "end_over_the_start_eV": {"r²SCAN": -0.34, "HSE06": -0.36, "DD-PBE0": -0.39, "HISS": -0.53, "HSE06, relaxed": -0.36}, "barrier_eV": {"r²SCAN": 0.56, "HSE06": 0.61, "DD-PBE0": 0.6, "HISS": 0.6, "HSE06, relaxed": 0.61}, "barrier's_range_across_methods": {"eV": 0.05, "percent_of_their_mean": 8}, "zero-point_change_eV": 0.0, "rates": {"100 °C": {"prefactor_THz": 2.7, "log10_of_the_rate_per_second": {"r²SCAN": 4.8, "HSE06": 4.2, "DD-PBE0": 4.3, "HISS": 4.3, "HSE06, relaxed": 4.2}, "range_in_decades": 0.6}, "250 °C": {"prefactor_THz": 2.9, "log10_of_the_rate_per_second": {"r²SCAN": 7.0, "HSE06": 6.6, "DD-PBE0": 6.6, "HISS": 6.6, "HSE06, relaxed": 6.6}, "range_in_decades": 0.5}, "400 °C": {"prefactor_THz": 2.9, "log10_of_the_rate_per_second": {"r²SCAN": 8.3, "HSE06": 7.9, "DD-PBE0": 7.9, "HISS": 7.9, "HSE06, relaxed": 7.9}, "range_in_decades": 0.4}}}, {"hop": "the vacancy moves", "saddles_on_the_way": 1, "film's_change": {"furthest_move": "O by 2.28 Å", "move_over_0.5_Å": "2 O, 1 Zn and 1 Ga", "bonds_broken": "2 In–O, 2 Ga–O and 1 Zn–O", "bonds_made": "3 In–O and 2 Ga–O"}, "saddle": {"its_unstable_mode_moves_most": "O", "moving_O's_metals": "Zn at 1.99 Å (4 O), In at 2.01 Å (5 O), In at 2.17 Å (6 O)", "atoms_within_3.5_Å_of_the_moving_O_xyz": "O 0.00 0.00 0.00; Zn -0.17 0.02 1.98; In -0.40 1.54 -1.23; In -0.22 -2.16 -0.13; Ga 2.60 -0.32 0.44; O 1.80 0.47 2.00; O -0.32 -1.97 2.07; O 1.97 -2.04 0.53; O -2.33 -1.92 -0.24; O -2.02 0.43 -2.23; O 1.19 2.82 0.08; O 0.61 -2.57 -2.21; O 2.87 -0.76 -1.76; O 1.17 2.03 -2.55; Ga 1.74 2.34 1.90", "imaginary_wavenumber_cm⁻¹": 79}, "end": {"metals_about_the_emptied_site": "In2Zn2"}, "end_over_the_start_eV": {"r²SCAN": 0.26, "HSE06": 0.23, "DD-PBE0": 0.22, "HISS": 0.15, "HSE06, relaxed": 0.23}, "barrier_eV": {"r²SCAN": 0.61, "HSE06": 0.64, "DD-PBE0": 0.64, "HISS": 0.65, "HSE06, relaxed": 0.64}, "barrier's_range_across_methods": {"eV": 0.04, "percent_of_their_mean": 6}, "zero-point_change_eV": -0.01, "rates": {"100 °C": {"prefactor_THz": 26.0, "log10_of_the_rate_per_second": {"r²SCAN": 5.2, "HSE06": 4.8, "DD-PBE0": 4.8, "HISS": 4.6, "HSE06, relaxed": 4.8}, "range_in_decades": 0.5}, "250 °C": {"prefactor_THz": 28.0, "log10_of_the_rate_per_second": {"r²SCAN": 7.5, "HSE06": 7.3, "DD-PBE0": 7.3, "HISS": 7.2, "HSE06, relaxed": 7.3}, "range_in_decades": 0.4}, "400 °C": {"prefactor_THz": 28.0, "log10_of_the_rate_per_second": {"r²SCAN": 8.9, "HSE06": 8.7, "DD-PBE0": 8.7, "HISS": 8.6, "HSE06, relaxed": 8.7}, "range_in_decades": 0.3}}}]}, {"charge": "0", "start": {"vacant_O_site_in_the_perfect_film": {"its_metals_(and_how_many_O_each_has)": "Ga at 1.85 Å (4 O), In at 2.09 Å (6 O), In at 2.14 Å (6 O)", "Bader_charge_e": -1.31, "electron's_potential_energy_over_the_mean_at_O_eV": 0.22}, "trapped_electrons": {"of_the_highest_filled_level": "Ga with 4 O has 18% (and gains 0.57 e), In with 5 O has 17% (and gains 0.54 e)", "closest_of_those_metals": "Ga–In at 2.78 Å, against 3.42 in the perfect film"}}, "search": "13 relaxations at neighbouring places, 11 NEBs and 15 saddles", "ionising": "It can give electrons to the conduction band. In r²SCAN the lowest such way found has its top 0.28 eV over the start. That is only an upper bound, and has no rate, since the band lies well over its true edge at this k-point.", "hops": "None with a converged saddle and its electrons trapped all the way was found within about 3.5 eV, which doesn't show that there is none."}], "note_on_the_runs": "A run of rough relaxations has up to four, with the time of all and the steps of the longest.", "run_times": ["rough r²SCAN relaxations of a search, in our DFT code, 7 runs (167 atoms): 47 to 365 s each on 8 vCPUs (AMD EPYC).", "rough r²SCAN bands, with their saddles and descents, in our DFT code, 36 runs (167 atoms): 89 to 1,522 s each on 8 vCPUs (AMD EPYC, Intel Xeon).", "r²SCAN saddle search and single point, in our DFT code, 4 runs (167 atoms): 263 to 518 s each on 8 vCPUs (AMD EPYC).", "single points in HSE06, DD-PBE0, HISS, with the search for lower states, in our DFT code, 6 runs (167 atoms): 40 to 60 s each on one H200.", "HSE06 saddle search and single point, in our DFT code, 3 runs (167 atoms): 27 to 42 s each on one H200.", "r²SCAN relaxation and single point, in our DFT code, 3 runs (167 atoms): 206 to 301 s each on 8 vCPUs (AMD EPYC).", "HSE06 relaxation and single point, in our DFT code, 3 runs (167 atoms): 33 to 36 s each on one H200.", "the whole cell's rough r²SCAN force constants, by finite differences, in our DFT code, 4 runs (167 atoms): 155 to 203 s each on one H200."]}